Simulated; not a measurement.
{"series": "Ordered monolayers: R = 11-aminoundecyl; bare Al(111); 4.84 molecules per nm²", "what_changes": "the head", "about": "These values are gathered from the members' own records, and the series may have further members that aren't given here. A pair of members is compared in the methods that have both. The methods disagree on it if two put it in opposite orders, each by more than any stated margin, and it's otherwise too close to tell if one is within that margin. Signs are counted likewise. A percentage is null where the mean size is within the margin. Agreement between methods doesn't show that they're right.", "quantities": [{"quantity": "the energy of the equation, per molecule, in eV", "methods_and_checks": ["Plane-wave PAW DFT in VASP 6.6.1, at 0 K with no vibrations. rev-vdW-DF2 relaxed the structures, and r²SCAN+rVV10, optB88-vdW and BEEF-vdW are single points on those. This slab is thin: in single points with six more planes, three layers bound 0.05 to 0.14 eV (3 to 4%) more weakly, and their changes of work function were up to 0.1 eV (8%) more negative. These calculations missed our marks against measured monolayers, as their changes of work function are off by 69 to 87%, mostly too negative, and their energies are unchecked. A second, harder search of 55 random layers found a packing over 0.1 eV lower for 3 of them, by up to 0.3 eV (16%). It moved their changes of work function, which depend strongly on the packing, by about 0.14 eV (12%) on average, and by up to 1.6 eV."], "members": [{"member": "R–PO(OH)₂ → RPO₃H* + ½ H₂", "rev-vdW-DF2": -3.37, "r²SCAN+rVV10": -3.45, "optB88-vdW": -3.95, "BEEF-vdW": -2.75}, {"member": "R–SH → RS* + ½ H₂", "rev-vdW-DF2": -2.11, "r²SCAN+rVV10": -2.04, "optB88-vdW": -2.55, "BEEF-vdW": -1.65}], "agreement": {"margin": 0.1, "all methods": {"on_each_member's_sign": {"agree": 2, "disagree": 0}, "on_each_pair's_order": {"agree": 1, "disagree": 0}}, "r²SCAN+rVV10 against rev-vdW-DF2": {"on_each_member's_sign": {"agree": 2, "disagree": 0}, "on_each_pair's_order": {"agree": 1, "disagree": 0}, "mean_difference": -0.005, "mean_absolute_difference_as_percent_of_the_mean_size": 2.7, "mean_absolute_difference_in_changes_between_members_as_percent_of_their_mean_size": 11.9}, "optB88-vdW against rev-vdW-DF2": {"on_each_member's_sign": {"agree": 2, "disagree": 0}, "on_each_pair's_order": {"agree": 1, "disagree": 0}, "mean_difference": -0.51, "mean_absolute_difference_as_percent_of_the_mean_size": 18.6, "mean_absolute_difference_in_changes_between_members_as_percent_of_their_mean_size": 11.1}, "BEEF-vdW against rev-vdW-DF2": {"on_each_member's_sign": {"agree": 2, "disagree": 0}, "on_each_pair's_order": {"agree": 1, "disagree": 0}, "mean_difference": 0.54, "mean_absolute_difference_as_percent_of_the_mean_size": 19.7, "mean_absolute_difference_in_changes_between_members_as_percent_of_their_mean_size": 12.7}}}, {"quantity": "the change of work function, in eV", "methods_and_checks": ["Plane-wave PAW DFT in VASP 6.6.1, at 0 K with no vibrations. rev-vdW-DF2 relaxed the structures, and r²SCAN+rVV10, optB88-vdW and BEEF-vdW are single points on those. This slab is thin: in single points with six more planes, three layers bound 0.05 to 0.14 eV (3 to 4%) more weakly, and their changes of work function were up to 0.1 eV (8%) more negative. These calculations missed our marks against measured monolayers, as their changes of work function are off by 69 to 87%, mostly too negative, and their energies are unchecked. A second, harder search of 55 random layers found a packing over 0.1 eV lower for 3 of them, by up to 0.3 eV (16%). It moved their changes of work function, which depend strongly on the packing, by about 0.14 eV (12%) on average, and by up to 1.6 eV."], "members": [{"member": "R–PO(OH)₂ → RPO₃H* + ½ H₂", "rev-vdW-DF2": -2.21, "r²SCAN+rVV10": -2.34, "optB88-vdW": -2.16, "BEEF-vdW": -2.13}, {"member": "R–SH → RS* + ½ H₂", "rev-vdW-DF2": -1.31, "r²SCAN+rVV10": -1.43, "optB88-vdW": -1.25, "BEEF-vdW": -1.22}], "agreement": {"margin": 0.3, "all methods": {"on_each_member's_sign": {"agree": 2, "disagree": 0}, "on_each_pair's_order": {"agree": 1, "disagree": 0}}, "r²SCAN+rVV10 against rev-vdW-DF2": {"on_each_member's_sign": {"agree": 2, "disagree": 0}, "on_each_pair's_order": {"agree": 1, "disagree": 0}, "mean_difference": -0.125, "mean_absolute_difference_as_percent_of_the_mean_size": 7.1, "mean_absolute_difference_in_changes_between_members_as_percent_of_their_mean_size": 1.1}, "optB88-vdW against rev-vdW-DF2": {"on_each_member's_sign": {"agree": 2, "disagree": 0}, "on_each_pair's_order": {"agree": 1, "disagree": 0}, "mean_difference": 0.055, "mean_absolute_difference_as_percent_of_the_mean_size": 3.1, "mean_absolute_difference_in_changes_between_members_as_percent_of_their_mean_size": 1.1}, "BEEF-vdW against rev-vdW-DF2": {"on_each_member's_sign": {"agree": 2, "disagree": 0}, "on_each_pair's_order": {"agree": 1, "disagree": 0}, "mean_difference": 0.085, "mean_absolute_difference_as_percent_of_the_mean_size": 4.8, "mean_absolute_difference_in_changes_between_members_as_percent_of_their_mean_size": 1.1}}}]}